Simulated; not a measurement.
{"reaction": "HN(CH3)2 + Si(OH)(OSiH3)3 → H2O + Si(OSiH3)3(N(CH3)2)", "site": "Si(OH)(OSiH3)3 stands for a lone silanol. The surface is silica.", "what": "Exchange. It breaks H–N and Si–O, and makes H–O and Si–N.", "about": "In area-selective deposition, unwanted growth often starts at a few sites or flaws of the surface that should stay bare. This is one first reaction at such a site, of a precursor, a fragment of one, an inhibitor, a co-reactant or a by-product. The second reactant is a small molecule that stands for one site of a surface, and its other groups only cap the bonds that would go on into the solid. It's free in the gas, so it lacks the solid's stiffness, crowding and neighbouring sites, and a cap that bends round and binds can set a value or a trend. Each molecule is taken as a monomer, though some dimerise, as many of Al's do. The entropies and rates are those of two free molecules, so they don't give a chance of sticking to a surface. The reaction was listed by rule, so the same pair may react faster in another way, and its molecules may never have been made. A complex may be held by a cap, and needn't be the lowest. Formulas show which atoms were joined at the start, and no multiple bonds.", "method": {"program": "PySCF 2.15.1, in Gaussian basis sets with density fitting. Elements beyond Kr have scalar-relativistic core potentials, and lighter ones no relativity.", "search": "The learned potential OrbMol-v2 searched each molecule's shapes, conformers and spins. It sought the path from random guesses with the bonds half made, and by drawing the free molecules together, and followed each saddle down on both sides. Isomers of one complex are taken to interconvert freely.", "structures": "The lowest few forms of each molecule and the lowest path's saddles were relaxed in ωB97X-D3(BJ), in def2-TZVP with def2-SVP on C and H. So were that path's intermediates, and the reactants' complex and the deepest one where the potential binds them by over 34 kJ/mol, in one whole spin. That functional also gave the harmonic vibrations (by finite differences), the dipoles, the Mayer bond orders and the Hirshfeld charges, whose free atoms are spherical, spin-restricted Hartree–Fock ones.", "energies": "Single points on those structures in def2-TZVPD, with no counterpoise correction. ωB97M-V is the main method, and each molecule has the spin that is lowest in it. Open shells are unrestricted, and so is a singlet saddle, pair's complex or molecule with a partly filled d shell, where ωB97X-D3(BJ) finds that lower. Those states were tested for stability only in that functional, from which the others start. The d⁰ molecules of Cr, Ru and Os were tested too, unless a doubt says otherwise, but are taken as open shells only where all four functionals prefer that by 8 kJ/mol or more, since exact exchange favours it. Other singlet molecules are restricted and untested. r²SCAN has no exact exchange, and usually puts barriers too low. Spin–orbit coupling is left out, but for the levels of free O, OH and halogen atoms, which are from separate first-order PBE0 runs in our DFT code.", "thermal_terms": "Ideal gases at 1 bar, of rigid rotors with unscaled harmonic vibrations, each in one conformer. The entropy of modes under about 100 cm⁻¹ is damped by Grimme's formula. All the methods share these terms.", "rates": "Transition-state theory from the free reactants over each saddle, with Eckart's tunnelling. That is in series with their meeting, as hard spheres 5 Å across, and with the products' parting, by detailed balance with such a meeting (or for a single product, with its falling apart at kT/h). They're forward rates, in the limit of high pressure, with any complex in a steady state. An error of 10 kJ/mol changes one eightfold at 300 °C. The shared entropies' error can be tenfold too, and isn't in the spread."}, "known_errors": ["Against measurements on small molecules, ωB97M-V missed three of our five marks. Its reaction enthalpies are off by 7 kJ/mol on average (8%) in 27 cases with no transition metal, which passed, and by 20 (24%) in 14 with one, which missed. Its 16 rates of abstraction are off threefold on average, which passed. Its 12 other rates are off twentyfold, and their changes between like cases by 106%, which missed. The worst are its only two of transition metals: Ti(NMe2)4 with NH3 is ten million times too slow, for no known reason, and Fe(CO)4 with H2, which changes spin, 20,000 times too fast. Its 20 activation energies are off by 7 kJ/mol (42%), which missed. In that order CCSD(T), which lacks that Ti case, is off by 6%, 16%, elevenfold, eightfold and 21%. Four more cases have no calculated rate. Nearly all the rates are of silanes and germanes, and none is of Mo, W, Ru, Rh or Ir, nor of an exchange between centres, a silylation, an addition to an oxo or a transfer of O.", "In 47 random cases with a rate, most of them small, a separate search from other random starts gave one over ten times higher in 1 (2%), by 300,000 times, and over ten times lower in 2.", "DFT refines only the potential's lowest saddle for a stage, unless that fails. ", "No site's model was checked against a measurement on a surface. So a small difference between two sites may be chance."], "molecules": {"HN(CH3)2": {"spin": "singlet", "reacting_bonds": ["H–N 1.01 Å, order 0.98"], "dipole_D": 1.07, "symmetry_number": 1}, "Si(OH)(OSiH3)3": {"spin": "singlet", "reacting_bonds": ["Si–O 1.63 Å, order 1.34"], "charges_e": ["Si +0.61"], "dipole_D": 0.85, "symmetry_number": 1}, "H2O": {"spin": "singlet", "reacting_bonds": ["H–O 0.96 Å, order 1.00"], "dipole_D": 2.05, "symmetry_number": 2}, "Si(OSiH3)3(N(CH3)2)": {"spin": "singlet", "reacting_bonds": ["Si–N 1.69 Å, order 1.21"], "charges_e": ["Si +0.57"], "dipole_D": 1.27, "symmetry_number": 1}}, "reaction_enthalpy_at_298_K_kJ_mol": {"ωB97M-V": 38.4, "PW6B95-D3(BJ)": 39.4, "PBE0-D3(BJ)": 35.5, "r²SCAN-D4": 42.2, "range": "6.7 kJ/mol, 17% of their mean size", "signs": "agree"}, "of_which_zero_point_kJ_mol": -6.2, "reaction_entropy_at_298_K_J_mol_K": -28.0, "ωB97M-V_reaction_free_energy_at_1_bar_kJ_mol": {"100 °C": 49.0, "200 °C": 52.1, "300 °C": 55.0, "400 °C": 58.0}, "paths": [{"whole_spin": "singlet", "tries": 248, "path": "The lowest found. A lower one may exist.", "stages": [{"saddle_between": "the reactants' complex and an intermediate that of the reacting bonds has only the old H–N and the new Si–N, by descents on the potential, whose saddle is like this one", "imaginary_mode_cm-1": "162i", "enthalpy_over_the_free_reactants_at_298_K_kJ_mol": {"ωB97M-V": 85.1, "PW6B95-D3(BJ)": 86.5, "PBE0-D3(BJ)": 85.5, "r²SCAN-D4": 87.3, "range": "2.2 kJ/mol, 3% of their mean size", "signs": "agree"}, "of_which_zero_point_kJ_mol": 13.3, "entropy_at_298_K_J_mol_K": -233.3, "parting": ["H–N 1.03 Å, order 0.87", "Si–O 2.29 Å, order 0.26"], "forming": ["H–O 1.83 Å, order 0.09", "Si–N 1.87 Å, order 0.81"], "charge_on_the_first_reactants_atoms_e": 0.44, "structure_Å": "C 0.00 0.00 0.00; H 0.92 0.56 0.22; H -0.84 0.70 -0.07; H -0.19 -0.73 0.80; N 0.15 -0.70 -1.30; H -0.76 -1.09 -1.56; C 1.20 -1.75 -1.26; H 0.98 -2.47 -0.46; H 2.17 -1.27 -1.09; H 1.22 -2.26 -2.23; O -1.78 -0.27 -2.84; H -2.38 -0.72 -3.44; Si 0.37 0.51 -2.70; O -0.59 1.79 -2.59; Si -2.30 1.65 -2.67; H -2.98 1.26 -1.39; H -2.50 3.15 -2.59; H -3.07 1.41 -3.93; O 1.85 1.06 -2.23; Si 2.35 2.61 -1.97; H 2.07 3.48 -3.13; H 3.82 2.54 -1.74; H 1.71 3.16 -0.75; O 0.69 -0.31 -4.06; Si -0.24 -0.92 -5.28; H -0.91 -2.17 -4.84; H 0.69 -1.25 -6.38; H -1.24 0.06 -5.75"}, {"saddle_between": "an intermediate that of the reacting bonds has only the old H–N and the new Si–N and the products' complex, by descents on the potential, whose saddle is like this one", "imaginary_mode_cm-1": "384i", "enthalpy_over_the_free_reactants_at_298_K_kJ_mol": {"ωB97M-V": 73.1, "PW6B95-D3(BJ)": 77.0, "PBE0-D3(BJ)": 67.4, "r²SCAN-D4": 67.6, "range": "9.6 kJ/mol, 13% of their mean size", "signs": "agree"}, "of_which_zero_point_kJ_mol": 3.3, "entropy_at_298_K_J_mol_K": -228.3, "parting": ["H–N 1.16 Å, order 0.60", "Si–O 2.71 Å, order 0.05"], "forming": ["H–O 1.36 Å, order 0.40", "Si–N 1.81 Å, order 0.89"], "charge_on_the_first_reactants_atoms_e": 0.32, "structure_Å": "C 0.00 0.00 0.00; H -0.88 -0.65 0.07; H 0.90 -0.59 0.21; H -0.08 0.80 0.75; N 0.10 0.59 -1.35; H 1.12 1.15 -1.45; C -1.04 1.45 -1.68; H -1.17 2.22 -0.91; H -0.87 1.94 -2.65; H -1.97 0.85 -1.75; O 2.38 1.28 -1.95; H 2.93 2.05 -1.79; Si 0.56 -0.63 -2.61; O 2.00 -1.18 -2.19; Si 3.46 -0.45 -1.67; H 4.40 0.20 -2.62; H 3.51 -0.03 -0.24; H 4.16 -1.79 -1.55; O -0.55 -1.80 -2.55; Si -0.47 -3.40 -2.16; H 0.46 -4.11 -3.06; H -1.84 -3.95 -2.30; H -0.03 -3.55 -0.75; O 0.47 0.15 -4.02; Si 1.45 1.17 -4.87; H 2.87 0.74 -4.81; H 0.97 1.11 -6.27; H 1.28 2.56 -4.37"}], "lowest_complexes_found": [{"what": "the reactants' complex", "enthalpy_over_the_free_reactants_at_298_K_kJ_mol": {"ωB97M-V": -29.5, "PW6B95-D3(BJ)": -29.8, "PBE0-D3(BJ)": -27.5, "r²SCAN-D4": -26.3, "range": "3.5 kJ/mol, 12% of their mean size", "signs": "agree"}, "entropy_at_298_K_J_mol_K": -186.9, "parting": ["H–N 1.01 Å, order 0.96", "Si–O 1.63 Å, order 1.33"], "forming": ["H–O 2.45 Å, order 0.00", "Si–N 3.20 Å, order 0.00"], "charge_on_the_first_reactants_atoms_e": 0.09}, {"what": "an intermediate that of the reacting bonds has only the old H–N and the new Si–N", "enthalpy_over_the_free_reactants_at_298_K_kJ_mol": {"ωB97M-V": 80.4, "PW6B95-D3(BJ)": 83.6, "PBE0-D3(BJ)": 78.4, "r²SCAN-D4": 79.4, "range": "5.2 kJ/mol, 6% of their mean size", "signs": "agree"}, "entropy_at_298_K_J_mol_K": -221.7, "parting": ["H–N 1.06 Å, order 0.79", "Si–O 2.65 Å, order 0.06"], "forming": ["H–O 1.62 Å, order 0.20", "Si–N 1.84 Å, order 0.83"], "charge_on_the_first_reactants_atoms_e": 0.4}]}], "rates": {"°C": [100, 200, 300, 400], "log10_rate_constant_cm3_per_molecule_and_s": {"ωB97M-V": [-30.4, -27.6, -25.7, -24.3], "PW6B95-D3(BJ)": [-30.6, -27.7, -25.8, -24.4], "PBE0-D3(BJ)": [-30.4, -27.6, -25.7, -24.3], "r²SCAN-D4": [-30.7, -27.8, -25.9, -24.5], "range": [0.3, 0.2, 0.2, 0.2]}, "ωB97M-V_log10_chance_per_collision": [-21.0, -18.2, -16.3, -15.0], "ωB97M-V_limited_at_300_°C_by": "a saddle", "ωB97M-V_tunnelling_factor_at_the_highest_saddle": [1.0, 1.0, 1.0, 1.0]}, "doubts": ["Some of these results are doubtful; see the notes after them."], "notes_on_the_results": {"doubts": ["The highest saddle is also held by another of the model's groups (O–Si 2.00 Å, order 0.52). Unless that is a neighbouring group of the site itself, a surface may not offer it, so the saddle may lie too low."]}, "run_times": ["search over shapes, conformers and spins, with the learned potential OrbMol-v2, 3 runs (3 to 18 atoms): 13 to 70 s each on 4 vCPUs (AMD EPYC, Intel Xeon).", "ωB97X-D3(BJ) relaxations and vibrations, and single points in four functionals, in PySCF, 2 runs (3 to 10 atoms): 18 to 95 s each on 4 vCPUs (AMD EPYC).", "ωB97X-D3(BJ) relaxations and vibrations, and single points in four functionals, in PySCF, 2 runs (18 to 25 atoms): 841 to 3,563 s each on 16 vCPUs (AMD EPYC).", "search over shapes, conformers and spins, with the learned potential OrbMol-v2 (25 atoms): 79 s on 16 vCPUs (Intel Xeon).", "search for a reaction's path, with the learned potential OrbMol-v2, 2 runs (28 atoms): 1,234 to 2,003 s each on 16 vCPUs (AMD EPYC).", "ωB97X-D3(BJ) saddle search and vibrations, and single points in four functionals, in PySCF, 2 runs (28 atoms): 3,206 to 3,218 s each on 16 vCPUs (AMD EPYC).", "ωB97X-D3(BJ) relaxation of a complex, its vibrations, and single points in four functionals, in PySCF, 2 runs (28 atoms): 3,737 to 4,012 s each on 16 vCPUs (AMD EPYC)."]}